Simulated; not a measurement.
{"material": "Fm-3m NdS(100) on P-3m1 La₂O₃(0001)", "family": "metals on semiconductors and insulators", "design": {"substrate": "La2O3", "film": "NdS", "fit": 1}, "method": "One abrupt interface between two stoichiometric slabs in vacuum, at 0 K, with the film strained to the substrate. Indices are on the axes of each space group's standard setting. Each crystal was relaxed beforehand in r²SCAN+rVV10 in VASP. The learned potential PET-MAD ranked its faces and endings, and with D3 chose the arrangement, and but for magnetic metals and some other magnets set the film's thinning and inner displacements and each slab's far face, which DFT holds as they are. r²SCAN+rVV10 in our DFT code (PAW, 480 eV, dipole correction) relaxed up to 6 Å on each side of the interface, and the same atoms of each slab alone, for up to three pairs of endings. The values are those of the pair with the highest work of separation less the cost of its two cuts, which is the potential's less what the bare slabs gain in DFT. Band edges are those of the unstrained bulk crystals in HSE06, plus any spin–orbit shift from r²SCAN in VASP, lined up by the atoms' potentials in each slab's middle, and followed to the interface along any field there.", "check_against_measurements": {"summary": "The barriers were compared with published measurements on 249 pairs, whatever face was measured and with a pair's two barriers related by its measured gap, and were 0.45 eV off for electrons and 0.53 for holes (root mean square), with the largest misses on wide gaps. Their differences between two substrates under one metal beat predicting none, though for electrons only narrowly without the gaps of over 5 eV, but those between two metals on one substrate didn't: they were 0.44 eV off against 0.38, though 70% of those measured at 0.2 eV or more had the right sign. The works were compared with those of 62 pairs, mostly from liquid drops on ceramics or glass and then raised by 28% (the median by which the solid metals' calculated surface energies exceed their liquids' measured surface tensions), and were 0.76 J/m² too high on average, most of all on nitrides, SiC and diamond, and their differences were worse than predicting none (1.04 against 0.54 J/m²). The dipole is unchecked. Where two metals' barriers were calculated to differ by 0.65 eV or more, the measured difference was typically a third of that, so a ranking of metals is the calculation's, and may not hold in real contacts. The 25 electron barriers that were calculated at 0.6 eV or less, with 1.5 eV or more for holes, were 0.5 eV too low on average. About a fifth of the library was added after this comparison: most of its magnets, ordered alloys and semimetals, every crystal of over 24 atoms, and those with Pr, Nd or a noble gas. Eleven electron barriers with those metals, seven of them Cr's, were then 0.77 eV off, or 0.43 without Cr on BN, which was 2.2 eV too low. Three more were stopped unfinished.", "properties": {"electron barrier": {"bar": "missed, with an error in a change of substrate of 0.63 eV, against a bar of 0.40 and 1.31 for predicting no change", "least_change_taken_as_resolved": "0.65 eV"}, "hole barrier": {"bar": "missed, with an error in a change of substrate of 0.80 eV, against a bar of 0.40 and 1.71 for predicting no change", "least_change_taken_as_resolved": "0.8 eV"}}, "failed": {"a barrier's change between two metals on one substrate": "an error of 0.44 eV, against a bar of 0.40 and 0.38 for predicting no change", "work of separation": "an error in a change of 1.04 J/m², against a bar of 0.45 and 0.54 for predicting no change"}}, "warnings": ["The 4f electrons of Nd are held in the core, as for a trivalent atom, by pslibrary's PAW files with an added f projector that was set by agreement with VASP.", "Nothing tests how far the two crystals would react in time, or whether this interface could be grown. Other faces, endings or oxygen contents can give very different values."], "caution": "Some of these results are doubtful; see the notes after them.", "substrate": {"formula": "La2O3", "space_group": "P-3m1", "lattice_lengths_A": [3.924, 3.924, 6.077], "face": "(0001)", "cells_in_the_ending": 1, "outer_planes_before_relaxing": "O, La at 0.7 Å, O at 2.1 Å", "on_the_relaxed_bare_face": "each element's outermost atom lies at a depth of 0.0 Å for O and 0.6 Å for La", "hse06_gap_eV": 5.27, "r2scan_rvv10_gap_without_spin_orbit_coupling_eV": 4.18, "spin_orbit_coupling_included": true, "bare_ionisation_energy_eV": 6.37, "bare_electron_affinity_eV": 1.09}, "film": {"formula": "NdS", "space_group": "Fm-3m", "lattice_lengths_A": [5.735, 5.735, 5.735], "face": "(100)", "cells_in_the_ending": 1, "outer_planes_before_relaxing": "NdS, NdS at 2.9 Å", "on_the_relaxed_bare_face": "each element's outermost atom lies at a depth of 0.0 Å for S and 0.4 Å for Nd", "note": "The lattice lengths are the unstrained crystal's, and the bare levels the strained film's.", "bare_work_function_eV": 2.43}, "fit": "5 cells of NdS(100) on 6 of La₂O₃(0001), with [011] along [11-20], in 80.0 Å² and 140 atoms; the film is strained by +0.6% and −3.2% in the plane and +0.4% along its normal", "values": {"electron_barrier_eV": 1.04, "hole_barrier_eV": 4.24, "work_of_separation_J_per_m2": 0.84, "shortest_distance_across_A": 2.33, "interface_dipole_eV": 0.3}, "standard_errors": {}, "definitions": {"electron_barrier_eV": "The substrate's conduction edge less the Fermi level.", "hole_barrier_eV": "The Fermi level less the substrate's valence edge.", "work_of_separation_J_per_m2": "The energy to part the interface into two relaxed slabs, with the film still strained.", "shortest_distance_across_A": "The shortest distance between an atom of the substrate and one of the film.", "interface_dipole_eV": "How far joining raises the film's levels against the substrate's, from where a common vacuum level puts them."}, "search": ["the learned potential PET-MAD, with D3's dispersion, relaxed 32 placings, and has a work of separation of 1.04 J/m² for this one", "La₂O₃ ends, before relaxing and in one cell of its face, in O, La at 0.7 Å, O at 2.1 Å", "NdS ends, before relaxing and in one cell of its face, in NdS, NdS at 2.9 Å", "the potential has no spin, and was given La in place of Nd"], "other_endings": [], "bonding": "shortest distance across 2.33 Å (Nd–O, the film's atom first); contacts within 1.17 times their covalent radii and 0.7 Å of both atoms' shortest: Nd–O 6.2 per nm² at 2.33–2.84 Å, S–La 7.5 per nm² at 2.95–3.53 Å, Nd–La 1.2 per nm² at 3.48 Å", "structure": {"cell_A": [[3.924, 0.0, 0.0], [0.0, 20.39, 0.0], [0.0, 0.0, 44.8]], "symbols": "O La O La O O La O La O O La O La O O La O La O O La O La O O La O La O O La O La O O La O La O O La O La O O La O La O O La O La O O La O La O O La O La O O La O La O O La O La O O La O La O O La O La O O La O La O Nd S Nd S Nd S Nd S Nd S Nd S Nd S Nd S Nd S Nd S Nd S Nd S Nd S Nd S Nd S Nd S Nd S Nd S Nd S Nd S Nd S Nd S Nd S Nd S Nd S", "substrate_atoms": 90, "positions_from_the_learned_potential_A": [[3.92, 2.26, 6.81], [1.96, 1.13, 7.44], [0.0, 0.01, 8.97], [3.92, 2.26, 10.47], [1.96, 1.13, 11.14], [-0.0, 2.27, 12.91], [1.96, 1.13, 13.57], [0.0, 0.0, 15.06], [-0.0, 2.27, 16.55], [1.96, 1.13, 17.21], [0.04, 2.19, 18.94], [2.0, 1.09, 19.58], [0.02, 0.02, 21.31], [0.11, 2.33, 22.52], [2.09, 1.41, 23.57], [1.96, 5.66, 6.81], [3.92, 4.53, 7.44], [1.96, 3.4, 8.97], [1.96, 5.66, 10.47], [0.0, 4.53, 11.14], [1.96, 5.66, 12.91], [3.92, 4.53, 13.57], [1.96, 3.4, 15.06], [1.96, 5.66, 16.55], [3.92, 4.53, 17.21], [2.02, 5.7, 19.34], [0.05, 4.37, 19.59], [2.05, 3.11, 20.97], [2.09, 5.71, 22.07], [0.12, 4.59, 22.43], [3.92, 9.06, 6.81], [1.96, 7.92, 7.44], [0.0, 6.8, 8.97], [3.92, 9.06, 10.47], [1.96, 7.93, 11.14], [-0.0, 9.06, 12.91], [1.96, 7.93, 13.57], [-0.0, 6.8, 15.06], [-0.0, 9.06, 16.55], [1.96, 7.93, 17.21], [3.91, 9.12, 18.94], [1.95, 8.11, 19.63], [0.18, 7.33, 21.33], [0.41, 8.86, 23.07], [2.24, 7.25, 23.75], [1.96, 12.46, 6.81], [3.92, 11.32, 7.44], [1.96, 10.2, 8.97], [1.96, 12.46, 10.47], [0.0, 11.33, 11.14], [1.96, 12.46, 12.91], [-0.0, 11.33, 13.57], [1.96, 10.2, 15.06], [1.96, 12.46, 16.55], [-0.0, 11.33, 17.21], [1.95, 12.55, 19.04], [0.0, 11.33, 19.65], [1.73, 10.36, 21.13], [2.1, 12.36, 22.7], [2.43, 10.23, 23.8], [3.92, 15.86, 6.81], [1.96, 14.72, 7.44], [0.0, 13.6, 8.97], [3.92, 15.86, 10.47], [1.96, 14.73, 11.14], [-0.0, 15.86, 12.91], [1.96, 14.73, 13.57], [-0.0, 13.59, 15.06], [-0.0, 15.86, 16.55], [1.96, 14.73, 17.21], [3.88, 15.82, 19.1], [1.91, 14.72, 19.64], [0.12, 13.27, 21.55], [0.17, 15.97, 23.0], [2.16, 14.72, 23.58], [1.96, 19.25, 6.81], [3.92, 18.12, 7.44], [1.96, 17.0, 8.97], [1.96, 19.26, 10.47], [0.0, 18.13, 11.14], [1.96, 19.26, 12.91], [3.92, 18.12, 13.57], [1.96, 16.99, 15.06], [1.96, 19.26, 16.55], [3.92, 18.12, 17.21], [1.94, 19.19, 19.04], [3.91, 18.12, 19.67], [1.65, 17.15, 21.45], [1.69, 19.4, 22.76], [3.59, 18.27, 23.64], [2.43, 14.36, 37.72], [0.47, 12.32, 37.99], [0.46, 12.32, 34.89], [2.42, 14.36, 34.87], [2.43, 14.35, 31.92], [0.46, 12.31, 31.92], [0.45, 12.33, 29.0], [2.41, 10.29, 29.02], [2.4, 14.34, 26.03], [0.43, 12.37, 25.43], [2.43, 10.28, 37.72], [0.47, 8.24, 37.99], [0.46, 8.24, 34.89], [2.42, 10.28, 34.87], [2.43, 10.27, 31.92], [0.46, 8.23, 31.92], [0.45, 8.25, 29.02], [2.41, 6.2, 28.89], [2.39, 10.38, 26.09], [0.41, 8.33, 26.12], [2.43, 6.2, 37.72], [0.47, 4.16, 37.99], [0.46, 4.16, 34.89], [2.42, 6.2, 34.87], [2.43, 6.19, 31.92], [0.46, 4.16, 31.92], [0.45, 4.16, 28.9], [2.42, 2.12, 28.91], [2.38, 6.29, 25.87], [0.42, 4.15, 25.78], [2.43, 2.12, 37.72], [0.47, 0.09, 37.99], [0.46, 0.08, 34.89], [2.42, 2.12, 34.87], [2.43, 2.12, 31.92], [0.46, 0.08, 31.92], [0.47, 0.07, 28.98], [2.44, 18.42, 28.98], [2.38, 2.04, 25.9], [0.5, 20.39, 26.02], [2.43, 18.44, 37.72], [0.47, 16.4, 37.99], [0.46, 16.39, 34.89], [2.42, 18.43, 34.87], [2.43, 18.43, 31.92], [0.46, 16.39, 31.92], [0.47, 16.37, 28.99], [2.42, 14.35, 28.98], [2.53, 18.35, 26.08], [0.49, 16.33, 26.01]], "relaxed_positions_A": [[3.92, 2.26, 6.81], [1.96, 1.13, 7.44], [0.0, 0.01, 8.97], [3.92, 2.26, 10.47], [1.96, 1.13, 11.14], [0.0, 2.27, 12.91], [1.96, 1.13, 13.57], [0.0, 0.0, 15.06], [0.0, 2.27, 16.55], [1.96, 1.13, 17.21], [0.04, 2.2, 18.91], [2.01, 1.08, 19.65], [0.14, 0.12, 21.26], [0.1, 2.37, 22.61], [2.09, 1.41, 23.54], [1.96, 5.66, 6.81], [3.92, 4.53, 7.44], [1.96, 3.4, 8.97], [1.96, 5.66, 10.47], [0.0, 4.53, 11.14], [1.96, 5.66, 12.91], [3.92, 4.53, 13.57], [1.96, 3.4, 15.06], [1.96, 5.66, 16.55], [3.92, 4.53, 17.21], [2.01, 5.69, 19.27], [0.05, 4.36, 19.64], [2.04, 3.09, 20.96], [2.07, 5.75, 22.16], [0.09, 4.61, 22.29], [3.92, 9.06, 6.81], [1.96, 7.92, 7.44], [0.0, 6.8, 8.97], [3.92, 9.06, 10.47], [1.96, 7.93, 11.14], [0.0, 9.06, 12.91], [1.96, 7.93, 13.57], [0.0, 6.8, 15.06], [0.0, 9.06, 16.55], [1.96, 7.93, 17.21], [3.93, 9.12, 18.9], [1.96, 8.13, 19.67], [0.16, 7.36, 21.32], [0.29, 8.85, 23.14], [2.24, 7.31, 23.73], [1.96, 12.46, 6.81], [3.92, 11.32, 7.44], [1.96, 10.2, 8.97], [1.96, 12.46, 10.47], [0.0, 11.33, 11.14], [1.96, 12.46, 12.91], [0.0, 11.33, 13.57], [1.96, 10.2, 15.06], [1.96, 12.46, 16.55], [0.0, 11.33, 17.21], [1.96, 12.56, 18.99], [0.01, 11.34, 19.68], [1.88, 10.36, 20.99], [2.08, 12.38, 22.75], [2.33, 10.27, 23.74], [3.92, 15.86, 6.81], [1.96, 14.72, 7.44], [0.0, 13.6, 8.97], [3.92, 15.86, 10.47], [1.96, 14.73, 11.14], [0.0, 15.86, 12.91], [1.96, 14.73, 13.57], [0.0, 13.59, 15.06], [0.0, 15.86, 16.55], [1.96, 14.73, 17.21], [3.86, 15.82, 19.04], [1.89, 14.74, 19.68], [0.1, 13.27, 21.5], [0.13, 15.92, 22.96], [2.14, 14.67, 23.55], [1.96, 19.25, 6.81], [3.92, 18.12, 7.44], [1.96, 17.0, 8.97], [1.96, 19.26, 10.47], [0.0, 18.13, 11.14], [1.96, 19.26, 12.91], [3.92, 18.12, 13.57], [1.96, 16.99, 15.06], [1.96, 19.26, 16.55], [3.92, 18.12, 17.21], [1.95, 19.15, 19.05], [3.93, 18.08, 19.74], [1.65, 16.85, 21.26], [1.52, 19.49, 22.98], [3.43, 18.24, 23.43], [2.37, 14.4, 37.45], [0.41, 12.36, 37.72], [0.41, 12.36, 34.62], [2.37, 14.4, 34.61], [2.37, 14.39, 31.66], [0.41, 12.35, 31.66], [0.4, 12.35, 28.72], [2.36, 10.31, 28.89], [2.36, 14.36, 25.99], [0.38, 12.4, 25.5], [2.37, 10.32, 37.45], [0.41, 8.28, 37.72], [0.41, 8.28, 34.62], [2.37, 10.32, 34.61], [2.37, 10.32, 31.66], [0.41, 8.28, 31.66], [0.4, 8.29, 28.86], [2.36, 6.22, 28.78], [2.33, 10.42, 26.07], [0.36, 8.37, 26.05], [2.37, 6.24, 37.45], [0.41, 4.21, 37.72], [0.41, 4.2, 34.62], [2.37, 6.24, 34.61], [2.37, 6.24, 31.66], [0.41, 4.2, 31.66], [0.4, 4.18, 28.67], [2.38, 2.14, 28.79], [2.33, 6.32, 25.91], [0.38, 4.17, 25.62], [2.37, 2.17, 37.45], [0.41, 0.13, 37.72], [0.41, 0.12, 34.62], [2.37, 2.16, 34.61], [2.37, 2.16, 31.66], [0.41, 0.12, 31.66], [0.42, 0.09, 28.76], [2.38, 18.46, 28.88], [2.33, 2.06, 25.92], [0.46, 20.38, 25.84], [2.37, 18.48, 37.45], [0.41, 16.44, 37.72], [0.41, 16.44, 34.62], [2.37, 18.48, 34.61], [2.37, 18.47, 31.66], [0.41, 16.43, 31.66], [0.41, 16.42, 28.79], [2.37, 14.38, 28.84], [2.52, 18.34, 26.12], [0.47, 16.36, 25.89]], "largest_force_eV_per_A": 0.021}, "notes_on_the_results": {"known_limit": "Against measurements of liquid metals on crystals with a gap, this method's works of separation did worse than predicting no change. They are those of ideal, clean faces, and can be many times the measured ones, above all on diamond, SiC and nitrides. ", "warnings": ["The joined cell has rearranged, moving an atom of O in La₂O₃ by 2.0 Å, and another search could end elsewhere."]}, "run_times": ["structure search with the learned potential PET-MAD and D3 (140 atoms): 280 s on 16 vCPUs (AMD EPYC).", "r²SCAN+rVV10 potentials and edges of a bulk crystal in our DFT code (5 atoms): 6 s on 16 vCPUs (AMD EPYC).", "HSE06 band edges of a bulk crystal in our DFT code (5 atoms): 7 s on 16 vCPUs (AMD EPYC).", "r²SCAN+rVV10 relaxation of a slab in our DFT code, 3 runs (50 to 140 atoms): 207 to 1,103 s each on 16 vCPUs (AMD EPYC, Intel Xeon).", "r²SCAN+rVV10 single point of a slab in our DFT code, 3 runs (50 to 140 atoms): 43 to 412 s each on 16 vCPUs (AMD EPYC, Intel Xeon)."]}